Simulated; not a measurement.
{"property": "local vibrational modes of a defect", "host": "polar orthorhombic HfO₂", "formula": "HfO2", "defect": "N on a site of O paired with Sr on a site of Hf", "symbol": "N_O–Sr_Hf", "charge": "-1", "space_group_of_the_host": "Pca2_1", "series": ["Local modes of N on a site of O paired with another defect, in polar orthorhombic HfO₂", "Local modes of N_O–Sr_Hf in polar orthorhombic HfO₂, by charge", "Local modes of N_O–Sr_Hf(-1) across hosts"], "method": "Every value is calculated by DFT, and not measured, in the plane-wave PAW program VASP 6.6.1, and is in the meta-GGA r²SCAN unless it's under another method's name. The cell has 96 sites, on the lattice of r²SCAN in our DFT code, with one mean-value k-point, a cutoff of 500 eV and the PAW files Hf_sv_GW, N_GW_new, O_GW_new and Sr_sv_GW. Its charge has a uniform background, and its forces no correction for that. Each run began with a rough one in PBEsol, from neutral atoms, whose mismatch in charge can set off a BRMIX warning there. The form and spin that it starts from were the lowest at this charge in HSE06, in a search of many sites, shapes and spins in our DFT code, on an earlier build, in which this charge is stable for some Fermi levels. That leaves out states whose carrier spreads into the host's bands. Such a search misses a lower form in about 4% of cases. r²SCAN relaxed that start, and moved the light atom (N#1) by ±0.02 Å along three axes. The other force constants began as the perfect supercell's in r²SCAN, with guessed springs for new bonds. Those that a local mode needs were then calculated, by further moves along it, until at least 95% of it lay along calculated moves. That analysis is by our own code. To compare methods, the screened hybrid HSE06 and the GGAs PBEsol and RPBE were each set to relax the defect in that cell, and to move one light atom there along its stiffest axis. All keep that one lattice. Each method's own would change its values. There is no dispersion term, spin–orbit coupling, temperature or zero-point expansion of the lattice.", "lab_check": "For modes of heavier atoms, r²SCAN passed a check against 45 measured lines in semiconductors, with none in an oxide. It found no mode for one. Its harmonic values of the rest were 2.0% off on average and 9% at worst, and its changes between defects in one host were 8% off, with the right sign in 269 of the 270 that were over 3%. HSE06 was about 2% off, and PBEsol and RPBE 3 to 4% too low. Over both H and heavier atoms, 45 isotope shifts were 4.6% off. Most of the measured lines were read in abstracts, reviews and tables, and no mode in a gap of the host's bands was among them.", "known_error": "In 95 defects in oxides, nitrides and other crystals with wide gaps, a cell of about twice this size changed local modes by 0.5% on average and 2.6% at most, but for one that relaxed otherwise. A 2×2×2 k-mesh changed those of about 120 defects by 0.2% on average and 3% at most. Harder PAW files at 950 eV changed 115 defects' modes by 0.5% on average and 7% at most. Moving every atom changed three defects' by at most 0.2%. A mode near a band's edge can count as local in one cell and not in another, and one can be missed if it's weakly localised, above all in a gap, or if it lies mostly on a displaced neighbour. Under 1,000 cm⁻¹ HSE06's values, which come from its forces, are now and then rough. ", "definitions": "A local mode here lies outside the perfect crystal's phonon bands (over 1% above their top, or in a gap and 2.5% clear of them), and has at least 30% of its kinetic energy on the light atoms and their neighbours. The defect's other atoms may have modes of their own, which are given apart, and only where they were calculated and lie over 2% above the bands. The point group is that of the atoms within about 3 Å of the defect, to 0.05 Å. Modes that it makes degenerate are given as one, at their mean, since the cell's shape and its k-points can split them, and can lower the point group too. Wavenumbers are harmonic unless they're called anharmonic, and are for each element's commonest isotope. Whether a mode shows in infrared absorption or Raman scattering isn't calculated. A light atom's force constants and own wavenumbers are with every other atom held, along its three principal axes, and aren't lines of a spectrum. Its quartiles are those of the wavenumbers among which its kinetic energy along that axis is shared once all atoms move. Inside the host's bands these are rough, since they rest mostly on the perfect crystal's force constants, and are no sharp lines. A small v is a vacancy.", "structure_in_r²SCAN": {"shape": "One N lies 0.80 Å from a 3-fold site of O, with 1 O at 1.55 Å, 3 Hf at 2.08 to 2.75 Å and 1 Sr at 2.47 Å. One Sr lies 0.30 Å from a 7-fold site of Hf, with 7 O at 2.34 to 3.01 Å and 1 N at 2.47 Å. Those two atoms are 2.47 Å apart.", "point_group": "C1", "atoms_Å": {"N#1": "0.000 0.000 0.000", "O#2": "-0.535 1.373 -0.485", "Hf#3": "-1.889 0.132 0.853", "Hf#4": "0.691 0.220 -1.986", "Sr#5": "0.791 -2.240 0.677", "Hf#6": "0.972 2.471 0.726"}, "largest_force_left_eV/Å": 0.006}, "electrons_in_r²SCAN": {"net_spin_μB": 0, "least_gap_within_one_spin_at_the_k_point_eV": 3.82, "energies_of_other_net_spins_above_it_unrelaxed_eV": {"2 μB": 3.07}}, "top_of_the_host's_phonon_bands_in_r²SCAN": "786 cm⁻¹, from the force constants of a perfect cell of 144 sites. Those lack the long-range field of the longest longitudinal optical waves, which may lie higher, or in a gap. Without that field a gap among the optical bands can also close, and a mode in it then isn't listed.", "local_modes": "In r²SCAN none was found about N#1, whose motion is shared among the host's own modes, or only weakly localised.", "light_atoms_in_r²SCAN": [{"atom": "N#1", "neighbours_Å": {"O#2": 1.552, "Hf#3": 2.077, "Hf#4": 2.115, "Sr#5": 2.471, "Hf#6": 2.752}, "principal_axes": [{"axis": "0.71 0.10 -0.70", "force_constant_eV/Å²": 26.4, "own_wavenumber_cm⁻¹": 716, "quartiles_cm⁻¹": [660, 780, 780]}, {"axis": "0.43 -0.85 0.31", "force_constant_eV/Å²": 19.0, "own_wavenumber_cm⁻¹": 608, "quartiles_cm⁻¹": [300, 720, 790]}, {"axis": "0.56 0.52 0.65", "force_constant_eV/Å²": 6.32, "own_wavenumber_cm⁻¹": 350, "quartiles_cm⁻¹": [220, 310, 400]}]}], "own_wavenumber_of_N#1_along_its_stiffest_axis": {"by_method_cm⁻¹": {"r²SCAN": 716, "HSE06": 728, "PBEsol": 694, "RPBE": 697}, "methods'_range_as_%_of_their_mean": 4.8}, "bonds_by_method_Å": {"N#1–O#2": {"r²SCAN": 1.552, "HSE06": 1.525, "PBEsol": 1.533, "RPBE": 1.559}}, "host_crystal": {"primitive_cell_Å": ["0.0000 5.0301 0.0000", "0.0000 0.0000 5.0588", "5.2461 0.0000 0.0000"], "supercell_matrices": {"96 sites": [[0, 0, 2], [1, 2, 0], [-2, 0, 1]]}}, "run_times": ["r²SCAN relaxation, force constants and local modes, in VASP, in the small cell (96 atoms): 5,199 s on 16 vCPUs (AMD EPYC).", "HSE06 relaxation and displacements, in VASP, in the small cell (96 atoms): 6,313 s on 32 vCPUs (AMD EPYC).", "PBEsol relaxation and displacements, in VASP, in the small cell (96 atoms): 761 s on 16 vCPUs (AMD EPYC).", "RPBE relaxation and displacements, in VASP, in the small cell (96 atoms): 1,586 s on 16 vCPUs (Intel Xeon).", "r²SCAN single point at another spin, in VASP, in the small cell (96 atoms): 175 s on 32 vCPUs (Intel Xeon)."]}